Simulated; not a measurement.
{"material": "Pm-3m BaMoO₃(111) on Pna2₁ MgGeN₂(010)", "family": "metals on semiconductors and insulators", "design": {"substrate": "MgGeN2", "film": "BaMoO3", "fit": 1}, "method": "One abrupt interface between two stoichiometric slabs in vacuum, at 0 K, with the film strained to the substrate. Indices are on the axes of each space group's standard setting. Each crystal was relaxed beforehand in r²SCAN+rVV10 in VASP. The learned potential PET-MAD ranked its faces and endings, and with D3 chose the arrangement, and but for magnetic metals and some other magnets set the film's thinning and inner displacements and each slab's far face, which DFT holds as they are. r²SCAN+rVV10 in our DFT code (PAW, 480 eV, dipole correction) relaxed up to 6 Å on each side of the interface, and the same atoms of each slab alone, for up to three pairs of endings. The values are those of the pair with the highest work of separation less the cost of its two cuts, which is the potential's less what the bare slabs gain in DFT. Band edges are those of the unstrained bulk crystals in HSE06, plus any spin–orbit shift from r²SCAN in VASP, lined up by the atoms' potentials in each slab's middle, and followed to the interface along any field there.", "check_against_measurements": {"summary": "The barriers were compared with published measurements on 249 pairs, whatever face was measured and with a pair's two barriers related by its measured gap, and were 0.45 eV off for electrons and 0.53 for holes (root mean square), with the largest misses on wide gaps. Their differences between two substrates under one metal beat predicting none, though for electrons only narrowly without the gaps of over 5 eV, but those between two metals on one substrate didn't: they were 0.44 eV off against 0.38, though 70% of those measured at 0.2 eV or more had the right sign. The works were compared with those of 62 pairs, mostly from liquid drops on ceramics or glass and then raised by 28% (the median by which the solid metals' calculated surface energies exceed their liquids' measured surface tensions), and were 0.76 J/m² too high on average, most of all on nitrides, SiC and diamond, and their differences were worse than predicting none (1.04 against 0.54 J/m²). The dipole is unchecked. Where two metals' barriers were calculated to differ by 0.65 eV or more, the measured difference was typically a third of that, so a ranking of metals is the calculation's, and may not hold in real contacts. The 25 electron barriers that were calculated at 0.6 eV or less, with 1.5 eV or more for holes, were 0.5 eV too low on average. About a fifth of the library was added after this comparison: most of its magnets, ordered alloys and semimetals, every crystal of over 24 atoms, and those with Pr, Nd or a noble gas. Eleven electron barriers with those metals, seven of them Cr's, were then 0.77 eV off, or 0.43 without Cr on BN, which was 2.2 eV too low. Three more were stopped unfinished.", "properties": {"electron barrier": {"bar": "missed, with an error in a change of substrate of 0.63 eV, against a bar of 0.40 and 1.31 for predicting no change", "least_change_taken_as_resolved": "0.65 eV"}, "hole barrier": {"bar": "missed, with an error in a change of substrate of 0.80 eV, against a bar of 0.40 and 1.71 for predicting no change", "least_change_taken_as_resolved": "0.8 eV"}}, "failed": {"a barrier's change between two metals on one substrate": "an error of 0.44 eV, against a bar of 0.40 and 0.38 for predicting no change", "work of separation": "an error in a change of 1.04 J/m², against a bar of 0.45 and 0.54 for predicting no change"}}, "known_limit": "Against measurements of liquid metals on crystals with a gap, this method's works of separation did worse than predicting no change. They are those of ideal, clean faces, and can be many times the measured ones, above all on diamond, SiC and nitrides.", "warnings": ["Nothing tests how far the two crystals would react in time, or whether this interface could be grown. Other faces, endings or oxygen contents can give very different values."], "substrate": {"formula": "MgGeN2", "space_group": "Pna2_1", "lattice_lengths_A": [5.491, 6.593, 5.162], "face": "(010)", "cells_in_the_ending": 1, "outer_planes_before_relaxing": "MgGeN₂, MgGeN₂ at 1.8 Å", "on_the_relaxed_bare_face": "each element's outermost atom lies at a depth of 0.0 Å for N, 0.2 Å for Mg and 0.4 Å for Ge", "hse06_gap_eV": 4.17, "r2scan_rvv10_gap_without_spin_orbit_coupling_eV": 3.33, "spin_orbit_coupling_included": true, "bare_ionisation_energy_eV": 6.53, "bare_electron_affinity_eV": 2.37}, "film": {"formula": "BaMoO3", "space_group": "Pm-3m", "lattice_lengths_A": [4.03, 4.03, 4.03], "face": "(111)", "cells_in_the_ending": 1, "outer_planes_before_relaxing": "Mo, BaO₃ at 1.2 Å, Mo at 2.3 Å", "on_the_relaxed_bare_face": "each element's outermost atom lies at a depth of 0.0 Å for Mo, 0.5 Å for O and 0.9 Å for Ba", "note": "The lattice lengths are the unstrained crystal's, and the bare levels the strained film's.", "bare_work_function_eV": 3.98}, "fit": "2 cells of BaMoO₃(111) on 2 of MgGeN₂(010), with [10-1] along [100], in 56.7 Å² and 146 atoms; the film is strained by +4.6% and −3.7% in the plane and −0.1% along its normal", "values": {"electron_barrier_eV": 1.65, "hole_barrier_eV": 2.52, "work_of_separation_J_per_m2": 2.49, "shortest_distance_across_A": 1.82, "interface_dipole_eV": -0.03}, "standard_errors": {"work_of_separation_J_per_m2": 0.05, "electron_barrier_eV": 0.15, "hole_barrier_eV": 0.15, "interface_dipole_eV": 0.16, "shortest_distance_across_A": 0.03}, "definitions": {"electron_barrier_eV": "The substrate's conduction edge less the Fermi level.", "hole_barrier_eV": "The Fermi level less the substrate's valence edge.", "work_of_separation_J_per_m2": "The energy to part the interface into two relaxed slabs, with the film still strained.", "shortest_distance_across_A": "The shortest distance between an atom of the substrate and one of the film.", "interface_dipole_eV": "How far joining raises the film's levels against the substrate's, from where a common vacuum level puts them.", "standard_errors": "Rough allowances for tied endings, a field in a slab, charge in r²SCAN's bands or a semimetal's gap on the k-mesh. They aren't statistical, and leave out the method's own error."}, "search": ["the learned potential PET-MAD, with D3's dispersion, relaxed 64 placings of 4 pairs of endings, and has a work of separation of 2.43 J/m² for this one", "MgGeN₂ ends, before relaxing and in one cell of its face, in MgGeN₂, MgGeN₂ at 1.8 Å", "BaMoO₃ ends, before relaxing and in one cell of its face, in Mo, BaO₃ at 1.2 Å, Mo at 2.3 Å"], "other_endings": ["in the same DFT with MgGeN₂ ending in another arrangement of the same planes, which ranks 0.00 J/m² behind: electron barrier 1.35 eV, hole barrier 2.82 eV, dipole +0.30 eV and work of separation 2.59 J/m², with a bare ionisation energy of 6.50 eV for MgGeN₂ and Mo–N nearest across (its joined cell's furthest atom, of Ge, moved 0.87 Å)", "another pair of endings ties with the first, in this ranking or in the potential's alone, so its values could have come first"], "bonding": "shortest distance across 1.82 Å (Mo–N, the film's atom first); contacts within 1.17 times their covalent radii and 0.7 Å of both atoms' shortest: Mo–N 3.5 per nm² at 1.82–2.21 Å, O–Mg 1.8 per nm² at 2.06 Å, Mo–Ge 3.5 per nm² at 2.44–2.67 Å, Ba–Ge 1.8 per nm² at 3.11 Å, Ba–Mg 1.8 per nm² at 3.50 Å", "structure": {"cell_A": [[0.0, 5.491, 0.0], [-10.324, 0.0, 0.0], [0.0, 0.0, 44.8]], "symbols": "N Ge Mg N N Mg Ge N N Ge Mg N N Mg Ge N N Ge Mg N N Mg Ge N N Ge Mg N N Mg Ge N N Ge Mg N N Mg Ge N N Ge Mg N N Mg Ge N N Ge Mg N N Mg Ge N N Ge Mg N N Mg Ge N N Ge Mg N N Mg Ge N N Ge Mg N N Mg Ge N N Ge Mg N N Mg Ge N N Ge Mg N N Mg Ge N Ba O O O Mo Ba O O O Mo Ba O O O Mo Ba O O O Mo Ba O O O Mo Ba O O O Mo Ba O O O Mo Ba O O O Mo Ba O O O Mo Ba O O O Mo", "substrate_atoms": 96, "positions_from_the_learned_potential_A": [[-2.08, 2.25, 7.22], [-2.7, 0.68, 7.65], [-0.08, 2.25, 7.38], [-4.45, 0.36, 7.49], [-1.88, 5.14, 8.9], [-2.59, 3.25, 8.94], [-0.02, 5.09, 9.0], [-4.69, 3.3, 9.11], [-4.67, 0.56, 10.53], [-0.05, 2.35, 10.64], [-2.58, 0.47, 10.7], [-1.9, 2.43, 10.76], [-4.48, 3.08, 12.18], [-0.0, 5.02, 12.28], [-2.62, 3.15, 12.3], [-2.09, 4.94, 12.41], [-2.09, 2.2, 13.82], [-2.62, 0.4, 13.94], [-0.0, 2.28, 13.95], [-4.48, 0.33, 14.06], [-1.9, 5.16, 15.47], [-2.58, 3.21, 15.58], [-0.04, 5.09, 15.6], [-4.67, 3.3, 15.71], [-4.67, 0.55, 17.12], [-0.04, 2.34, 17.23], [-2.58, 0.47, 17.25], [-1.9, 2.42, 17.36], [-4.48, 3.08, 18.77], [-0.0, 5.02, 18.87], [-2.62, 3.15, 18.89], [-2.09, 4.94, 19.01], [-2.09, 2.2, 20.41], [-2.62, 0.4, 20.53], [-0.0, 2.28, 20.55], [-4.47, 0.34, 20.64], [-1.88, 5.17, 22.06], [-2.61, 3.25, 22.14], [-0.04, 5.06, 22.22], [-4.7, 3.33, 22.3], [-4.61, 0.64, 23.62], [-0.05, 2.32, 23.81], [-2.51, 0.54, 23.82], [-1.89, 2.52, 23.91], [-4.46, 3.13, 25.36], [-0.21, 4.86, 25.63], [-2.6, 3.07, 25.53], [-2.41, 5.22, 25.8], [-7.24, 2.25, 7.22], [-7.86, 0.68, 7.65], [-5.24, 2.25, 7.38], [-9.62, 0.36, 7.49], [-7.04, 5.14, 8.9], [-7.75, 3.25, 8.94], [-5.18, 5.09, 9.0], [-9.85, 3.3, 9.11], [-9.84, 0.56, 10.53], [-5.21, 2.35, 10.64], [-7.74, 0.47, 10.7], [-7.06, 2.43, 10.76], [-9.64, 3.08, 12.18], [-5.16, 5.02, 12.28], [-7.78, 3.15, 12.3], [-7.25, 4.94, 12.41], [-7.25, 2.2, 13.82], [-7.78, 0.4, 13.94], [-5.16, 2.28, 13.95], [-9.64, 0.33, 14.06], [-7.06, 5.16, 15.47], [-7.74, 3.21, 15.58], [-5.2, 5.09, 15.6], [-9.84, 3.3, 15.71], [-9.84, 0.55, 17.12], [-5.2, 2.34, 17.23], [-7.74, 0.47, 17.25], [-7.06, 2.42, 17.36], [-9.64, 3.08, 18.77], [-5.16, 5.02, 18.87], [-7.78, 3.15, 18.89], [-7.25, 4.94, 19.01], [-7.25, 2.2, 20.41], [-7.78, 0.4, 20.53], [-5.16, 2.28, 20.55], [-9.63, 0.32, 20.69], [-7.06, 5.15, 22.07], [-7.74, 3.2, 22.14], [-5.2, 5.12, 22.17], [-9.83, 3.27, 22.3], [-9.9, 0.48, 23.82], [-5.19, 2.39, 23.83], [-7.74, 0.37, 23.87], [-7.06, 2.34, 23.89], [-9.64, 3.05, 25.31], [-4.72, 5.14, 25.36], [-7.84, 2.92, 25.43], [-6.98, 4.97, 25.67], [-1.78, 1.38, 37.58], [-4.33, 2.73, 37.43], [-1.55, 4.13, 37.48], [-4.33, 0.03, 37.43], [-10.3, 4.13, 36.58], [-3.38, 4.12, 35.33], [-0.81, 2.75, 35.23], [-3.31, 1.38, 35.25], [-0.81, 0.0, 35.23], [-1.65, 1.38, 34.07], [-10.25, 4.12, 32.94], [-2.51, 0.0, 32.95], [-10.25, 1.38, 32.95], [-2.51, 2.75, 32.94], [-3.36, 4.13, 31.8], [-1.59, 1.38, 30.68], [-4.2, 2.74, 30.66], [-1.65, 4.16, 30.51], [-4.22, 0.01, 30.65], [-10.22, 4.06, 29.31], [-3.43, 4.05, 28.42], [-0.84, 2.62, 28.31], [-3.41, 1.32, 28.3], [-0.34, 5.44, 27.63], [-1.85, 1.21, 27.28], [-6.94, 4.13, 37.58], [-9.49, 5.48, 37.43], [-6.71, 1.38, 37.48], [-9.49, 2.77, 37.43], [-5.14, 1.38, 36.58], [-8.54, 1.38, 35.33], [-5.97, 0.0, 35.23], [-8.47, 4.12, 35.25], [-5.97, 2.75, 35.23], [-6.81, 4.12, 34.07], [-5.09, 1.38, 32.94], [-7.67, 2.75, 32.95], [-5.08, 4.13, 32.95], [-7.67, 0.0, 32.94], [-8.55, 1.38, 31.77], [-6.82, 4.12, 30.69], [-9.42, 0.01, 30.53], [-6.82, 1.38, 30.63], [-9.41, 2.75, 30.61], [-5.09, 1.37, 29.47], [-8.52, 1.38, 28.28], [-5.87, 5.49, 28.4], [-8.46, 4.09, 28.34], [-5.91, 2.76, 28.39], [-6.83, 4.14, 27.29]], "relaxed_positions_A": [[-2.08, 2.25, 7.22], [-2.7, 0.68, 7.65], [-0.08, 2.25, 7.38], [-4.45, 0.36, 7.49], [-1.88, 5.14, 8.9], [-2.59, 3.25, 8.94], [-0.02, 5.09, 9.0], [-4.69, 3.3, 9.11], [-4.67, 0.56, 10.53], [-0.05, 2.35, 10.64], [-2.58, 0.47, 10.7], [-1.9, 2.43, 10.76], [-4.48, 3.08, 12.18], [-0.0, 5.02, 12.28], [-2.62, 3.15, 12.3], [-2.09, 4.94, 12.41], [-2.09, 2.2, 13.82], [-2.62, 0.4, 13.94], [-0.0, 2.28, 13.95], [-4.48, 0.33, 14.06], [-1.9, 5.16, 15.47], [-2.58, 3.21, 15.58], [-0.04, 5.09, 15.6], [-4.67, 3.3, 15.71], [-4.67, 0.55, 17.12], [-0.04, 2.34, 17.23], [-2.58, 0.47, 17.25], [-1.9, 2.42, 17.36], [-4.48, 3.08, 18.77], [-0.0, 5.02, 18.87], [-2.62, 3.15, 18.89], [-2.09, 4.94, 19.01], [-2.09, 2.2, 20.41], [-2.62, 0.4, 20.53], [-0.0, 2.28, 20.55], [-4.48, 0.34, 20.64], [-1.89, 5.17, 22.06], [-2.61, 3.24, 22.16], [-0.04, 5.04, 22.22], [-4.7, 3.34, 22.31], [-4.59, 0.65, 23.63], [-0.06, 2.29, 23.82], [-2.49, 0.52, 23.85], [-1.9, 2.51, 23.92], [-4.51, 3.16, 25.39], [-0.18, 4.81, 25.67], [-2.62, 3.08, 25.55], [-2.36, 5.15, 25.81], [-7.24, 2.25, 7.22], [-7.86, 0.68, 7.65], [-5.24, 2.25, 7.38], [-9.62, 0.36, 7.49], [-7.04, 5.14, 8.9], [-7.75, 3.25, 8.94], [-5.18, 5.09, 9.0], [-9.85, 3.3, 9.11], [-9.84, 0.56, 10.53], [-5.21, 2.35, 10.64], [-7.74, 0.47, 10.7], [-7.06, 2.43, 10.76], [-9.64, 3.08, 12.18], [-5.16, 5.02, 12.28], [-7.78, 3.15, 12.3], [-7.25, 4.94, 12.41], [-7.25, 2.2, 13.82], [-7.78, 0.4, 13.94], [-5.16, 2.28, 13.95], [-9.64, 0.33, 14.06], [-7.06, 5.16, 15.47], [-7.74, 3.21, 15.58], [-5.2, 5.09, 15.6], [-9.84, 3.3, 15.71], [-9.84, 0.55, 17.12], [-5.2, 2.34, 17.23], [-7.74, 0.47, 17.25], [-7.06, 2.42, 17.36], [-9.64, 3.08, 18.77], [-5.16, 5.02, 18.87], [-7.78, 3.15, 18.89], [-7.25, 4.94, 19.01], [-7.25, 2.2, 20.41], [-7.78, 0.4, 20.53], [-5.16, 2.28, 20.55], [-9.64, 0.32, 20.69], [-7.06, 5.16, 22.07], [-7.74, 3.2, 22.14], [-5.2, 5.13, 22.18], [-9.83, 3.25, 22.3], [-9.91, 0.45, 23.82], [-5.2, 2.4, 23.85], [-7.75, 0.38, 23.87], [-7.07, 2.34, 23.87], [-9.65, 2.98, 25.34], [-4.71, 5.2, 25.39], [-7.84, 2.89, 25.42], [-6.98, 5.05, 25.68], [-1.73, 1.37, 37.56], [-4.28, 2.72, 37.41], [-1.5, 4.11, 37.46], [-4.28, 0.01, 37.41], [-10.25, 4.11, 36.56], [-3.33, 4.11, 35.31], [-0.76, 2.74, 35.21], [-3.27, 1.37, 35.23], [-0.76, -0.01, 35.21], [-1.6, 1.37, 34.05], [-10.2, 4.11, 32.92], [-2.46, -0.01, 32.92], [-10.2, 1.37, 32.93], [-2.46, 2.74, 32.92], [-3.31, 4.12, 31.78], [-1.51, 1.37, 30.64], [-4.16, 2.72, 30.64], [-1.61, 4.13, 30.53], [-4.17, -0.01, 30.66], [-10.17, 4.07, 29.27], [-3.35, 4.05, 28.42], [-0.77, 2.66, 28.3], [-3.35, 1.34, 28.3], [-0.24, 5.47, 27.62], [-1.78, 1.22, 27.27], [-6.9, 4.12, 37.56], [-9.44, 5.46, 37.41], [-6.66, 1.37, 37.46], [-9.44, 2.76, 37.41], [-5.09, 1.37, 36.56], [-8.49, 1.37, 35.31], [-5.93, -0.01, 35.21], [-8.43, 4.11, 35.23], [-5.92, 2.74, 35.21], [-6.76, 4.11, 34.05], [-5.04, 1.37, 32.92], [-7.62, 2.74, 32.92], [-5.04, 4.11, 32.93], [-7.62, -0.01, 32.92], [-8.5, 1.38, 31.78], [-6.78, 4.12, 30.65], [-9.37, 0.02, 30.53], [-6.77, 1.38, 30.62], [-9.34, 2.76, 30.61], [-5.01, 1.35, 29.46], [-8.42, 1.37, 28.29], [-5.8, 5.49, 28.4], [-8.37, 4.09, 28.34], [-5.85, 2.76, 28.36], [-6.73, 4.11, 27.22]], "largest_force_eV_per_A": 0.025}, "run_times": ["structure search with the learned potential PET-MAD and D3 (146 atoms): 566 s on 16 vCPUs (AMD EPYC).", "r²SCAN+rVV10 potentials and edges of a bulk crystal in our DFT code (16 atoms): 9 s on 16 vCPUs (AMD EPYC).", "HSE06 band edges of a bulk crystal in our DFT code (16 atoms): 14 s on 16 vCPUs (AMD EPYC).", "r²SCAN+rVV10 relaxation of a slab in our DFT code, 5 runs (50 to 146 atoms): 56 to 1,026 s each on 16 vCPUs (AMD EPYC).", "r²SCAN+rVV10 single point of a slab in our DFT code, 5 runs (50 to 146 atoms): 52 to 362 s each on 16 vCPUs (AMD EPYC)."]}